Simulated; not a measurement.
{"reaction": "Mo(C6H6)(CO)2 + NH3 → MoH(C6H6)(NH2)(CO)2", "what": "Oxidative addition in the gas: the metal inserts into the N–H bond of NH3.", "abbreviations": {"C6H6": "benzene, C6H6"}, "about": "One reaction of two uncharged molecules in the gas. The first is a precursor for atomic layer or chemical vapour deposition, a fragment of one or the product of its earlier exchanges, and the other a co-reactant, etchant, by-product or radical that it may meet. Such reactions run where doses overlap, and are only analogues of those on a surface. The reaction was listed by rule, so the same pair may react faster in another way, and its molecules may never have been made. Each is taken as a monomer, though some, such as BH3 and many of Al's, dimerise. Formulas show which atoms are joined, and no multiple bonds.", "method": {"program": "PySCF 2.15.1, in Gaussian basis sets with density fitting. Elements beyond Kr have scalar-relativistic core potentials, and lighter ones no relativity.", "search": "The learned potential OrbMol-v2 searched each molecule's shapes, conformers and spins. It sought the path from random guesses with the bonds half made, and by drawing the free molecules together, and followed each saddle down on both sides. Isomers of one complex are taken to interconvert freely.", "structures": "The lowest few forms of each molecule and the lowest path's saddles were relaxed in ωB97X-D3(BJ), in def2-TZVP with def2-SVP on C and H. So were that path's intermediates, and the reactants' complex and the deepest one where the potential binds them by over 34 kJ/mol, in one whole spin. That functional also gave the harmonic vibrations (by finite differences), the dipoles, the Mayer bond orders and the Hirshfeld charges, whose free atoms are spherical, spin-restricted Hartree–Fock ones.", "energies": "Single points on those structures in def2-TZVPD, with no counterpoise correction. ωB97M-V is the main method, and each molecule has the spin that is lowest in it. Open shells are unrestricted, and so is a singlet saddle, pair's complex or molecule with a partly filled d shell, where ωB97X-D3(BJ) finds that lower. Those states were tested for stability only in that functional, from which the others start. The d⁰ molecules of Cr, Ru and Os were tested too, unless a doubt says otherwise, but are taken as open shells only where all four functionals prefer that by 8 kJ/mol or more, since exact exchange favours it. Other singlet molecules are restricted and untested. r²SCAN has no exact exchange, and usually puts barriers too low. Spin–orbit coupling is left out, but for the levels of free O, OH and halogen atoms, which are from separate first-order PBE0 runs in our DFT code.", "thermal_terms": "Ideal gases at 1 bar, of rigid rotors with unscaled harmonic vibrations, each in one conformer. The entropy of modes under about 100 cm⁻¹ is damped by Grimme's formula. All the methods share these terms.", "rates": "Transition-state theory from the free reactants over each saddle, with Eckart's tunnelling. That is in series with their meeting, as hard spheres 5 Å across, and with the products' parting, by detailed balance with such a meeting (or for a single product, with its falling apart at kT/h). They're forward rates, in the limit of high pressure, with any complex in a steady state. An error of 10 kJ/mol changes one eightfold at 300 °C. The shared entropies' error can be tenfold too, and isn't in the spread."}, "known_errors": ["Against measurements on small molecules, ωB97M-V missed three of our five marks. Its reaction enthalpies are off by 7 kJ/mol on average (8%) in 27 cases with no transition metal, which passed, and by 20 (24%) in 14 with one, which missed. Its 16 rates of abstraction are off threefold on average, which passed. Its 12 other rates are off twentyfold, and their changes between like cases by 106%, which missed. The worst are its only two of transition metals: Ti(NMe2)4 with NH3 is ten million times too slow, for no known reason, and Fe(CO)4 with H2, which changes spin, 20,000 times too fast. Its 20 activation energies are off by 7 kJ/mol (42%), which missed. In that order CCSD(T), which lacks that Ti case, is off by 6%, 16%, elevenfold, eightfold and 21%. Four more cases have no calculated rate. Nearly all the rates are of silanes and germanes, and none is of Mo, W, Ru, Rh or Ir, nor of an exchange between centres, a silylation, an addition to an oxo or a transfer of O.", "In 47 random cases with a rate, most of them small, a separate search from other random starts gave one over ten times higher in 1 (2%), by 300,000 times, and over ten times lower in 2.", "DFT refines only the potential's lowest saddle for a stage, unless that fails. "], "molecules": {"Mo(C6H6)(CO)2": {"spin": "singlet", "charges_e": ["Mo +0.32"], "dipole_D": 3.94, "symmetry_number": 1}, "NH3": {"spin": "singlet", "reacting_bonds": ["N–H 1.01 Å, order 1.00"], "charges_e": ["N -0.33"], "dipole_D": 1.7, "symmetry_number": 3}, "MoH(C6H6)(NH2)(CO)2": {"spin": "singlet", "reacting_bonds": ["Mo–N 2.13 Å, order 1.00", "Mo–H 1.71 Å, order 0.81"], "charges_e": ["Mo +0.34"], "dipole_D": 4.21, "symmetry_number": 1}}, "the_parted_bond_in_the_product": "N–H 3.61 Å, order 0.00", "reaction_enthalpy_at_298_K_kJ_mol": {"ωB97M-V": -32.5, "PW6B95-D3(BJ)": -19.8, "PBE0-D3(BJ)": -23.3, "r²SCAN-D4": -36.9, "range": "17.1 kJ/mol, 61% of their mean size", "signs": "agree"}, "of_which_zero_point_kJ_mol": -0.3, "reaction_entropy_at_298_K_J_mol_K": -143.5, "ωB97M-V_reaction_free_energy_at_1_bar_kJ_mol": {"100 °C": 21.2, "200 °C": 35.6, "300 °C": 49.8, "400 °C": 63.8}, "paths": [{"whole_spin": "singlet", "tries": 256, "path": "The lowest found. A lower one may exist.", "stages": [{"imaginary_mode_cm-1": "968i", "enthalpy_over_the_free_reactants_at_298_K_kJ_mol": {"ωB97M-V": 43.0, "PW6B95-D3(BJ)": 42.6, "PBE0-D3(BJ)": 29.1, "r²SCAN-D4": 12.8, "range": "30.2 kJ/mol, 95% of their mean size", "signs": "agree"}, "of_which_zero_point_kJ_mol": -4.6, "entropy_at_298_K_J_mol_K": -145.8, "parting": ["N–H 1.66 Å, order 0.27"], "forming": ["Mo–N 2.18 Å, order 0.70", "Mo–H 1.69 Å, order 0.51"], "other_bonds_between_the_two": ["C–H 1.77 Å, order 0.17"], "charge_on_the_first_reactants_atoms_e": 0.17, "structure_Å": "Mo 0.00 0.00 0.00; C -1.70 1.02 -1.24; H -1.89 0.90 -2.31; C -0.87 2.10 -0.78; H -0.37 2.73 -1.51; C -0.56 2.25 0.57; H 0.11 3.04 0.89; C -1.07 1.29 1.53; H -0.84 1.39 2.59; C -2.00 0.31 1.08; H -2.41 -0.40 1.80; C -2.32 0.18 -0.30; H -2.99 -0.61 -0.63; C 1.59 0.06 1.18; O 2.45 0.15 1.93; C -0.18 -1.90 0.34; O -0.31 -3.04 0.53; N 1.19 0.13 -1.82; H 0.96 -1.15 -0.78; H 2.19 0.00 -1.77; H 0.88 -0.42 -2.61"}], "lowest_complexes_found": [{"what": "the reactants' complex", "enthalpy_over_the_free_reactants_at_298_K_kJ_mol": {"ωB97M-V": -116.7, "PW6B95-D3(BJ)": -115.4, "PBE0-D3(BJ)": -123.2, "r²SCAN-D4": -126.6, "range": "11.2 kJ/mol, 9% of their mean size", "signs": "agree"}, "entropy_at_298_K_J_mol_K": -138.8, "parting": ["N–H 1.01 Å, order 0.97"], "forming": ["Mo–N 2.29 Å, order 0.37", "Mo–H 2.81 Å, order 0.00"], "charge_on_the_first_reactants_atoms_e": -0.22}]}], "rates": {"°C": [100, 200, 300, 400], "log10_rate_constant_cm3_per_molecule_and_s": {"ωB97M-V": [-19.8, -18.4, -17.5, -16.7], "PW6B95-D3(BJ)": [-19.7, -18.4, -17.4, -16.7], "PBE0-D3(BJ)": [-17.8, -16.9, -16.2, -15.7], "r²SCAN-D4": [-15.6, -15.1, -14.7, -14.4], "range": [4.2, 3.3, 2.8, 2.3]}, "ωB97M-V_log10_chance_per_collision": [-10.5, -9.2, -8.3, -7.6], "ωB97M-V_limited_at_300_°C_by": "a saddle", "ωB97M-V_tunnelling_factor_at_the_highest_saddle": [1.9, 1.5, 1.3, 1.2]}, "doubts": ["A single product has to lose its energy in collisions, so at a reactor's low pressure the rate can be far lower, or the product may fall apart in another way.", "Some of these results are doubtful; see the notes after them."], "notes_on_the_results": {"doubts": ["At 100 °C and 1 bar a complex's free energy in ωB97M-V is 64 kJ/mol under both the free reactants' and the products'. So once collisions have cooled it the pair can be held there, and the products may come far more slowly than this rate, which counts only free reactants.", "The product's values are for its lowest isomer, whose new ligands are 140° apart. The path may end in a higher isomer that has them side by side, and no way between the two was sought."]}, "run_times": ["search over shapes, conformers and spins, with the learned potential OrbMol-v2, 3 runs (4 to 21 atoms): 12 to 158 s each on 4 vCPUs (AMD EPYC).", "ωB97X-D3(BJ) relaxations and vibrations, and single points in four functionals, in PySCF (17 atoms): 4,476 s on 8 vCPUs (AMD EPYC).", "ωB97X-D3(BJ) relaxations and vibrations, and single points in four functionals, in PySCF (4 atoms): 16 s on 4 vCPUs (AMD EPYC).", "ωB97X-D3(BJ) relaxations and vibrations, and single points in four functionals, in PySCF (21 atoms): 5,281 s on 16 vCPUs (Intel Xeon).", "search for a reaction's path, with the learned potential OrbMol-v2, 3 runs (21 atoms): 728 to 972 s each on 16 vCPUs (AMD EPYC).", "ωB97X-D3(BJ) saddle search and vibrations, and single points in four functionals, in PySCF (21 atoms): 2,652 s on 8 vCPUs (AMD EPYC).", "ωB97X-D3(BJ) relaxation of a complex, its vibrations, and single points in four functionals, in PySCF (21 atoms): 2,649 s on 8 vCPUs (AMD EPYC)."]}